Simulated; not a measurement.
{"formula": "Ra(IO3)2", "space_group": "C2/c", "property": "band gap", "method": {"name": "HSE06, without phonons or spin–orbit coupling, but for the values that name the coupling", "program": "dft", "known_error": "In our tests on crystals other than halides to which it gave 4 to 6 eV, HSE06 missed 14 measured band gaps by 0.4 eV on average, nearly always too narrow, and 28 edges of absorption by as much, either way."}, "notes": ["HSE06's band edges were sought on its k-mesh, at points where the ground state's bands lie at or near their edges, and where its own levels pointed to a narrower gap. So a place that symmetry doesn't fix is usually taken from those bands, and is only rough.", "The change that spin–orbit coupling makes to the gap is from HSE06 made self-consistent with it.", "Coordinates of k are in the reciprocal axes of the conventional cell.", "The remaining notes are on the crystal's structure and ground state.", "Rough estimates, from structures that learned potentials relaxed, put some other structures of this formula higher, and DFT didn't calculate them.", "Nearly all the compounds of Ra from which the hull is built are copies of like elements' compounds, so a missing competing phase is likelier than usual."], "values": {"band_gap_eV": 5.09, "gap_type": "indirect", "valence_top_at": "near k = (0.34, 0.02, −0.01)", "conduction_bottom_at": "zone-boundary point k = (0.5, 0.5, 0)", "least_direct_gap_eV": 5.18, "least_direct_gap_at": "near k = (0.52, 0.28, −0.02)", "band_gap_with_spin_orbit_eV": 5.04, "least_direct_gap_with_spin_orbit_eV": 5.12}, "structure": {"cell": {"a": 12.823, "b": 8.033, "c": 8.751, "beta": 128.96}, "sites": [["Ra", "4e", 0, 0.1299, 0.25], ["I", "8f", 0.18, 0.4717, 0.686], ["O", "8f", 0.0809, 0.3401, 0.0763], ["O", "8f", 0.1527, 0.0603, 0.6578], ["O", "8f", 0.1823, 0.4041, 0.4904]], "relaxed_in": "r²SCAN", "starting_structure": "a guess, made by putting other elements into another crystal's structure, with its cell estimated from like compounds, by learned potentials and a fit to DFT's volumes"}, "ground_state": {"method": "r²SCAN", "program": "dft", "energy_above_hull_meV_per_atom": 0, "band_gap_eV": 4.19, "band_gap_with_spin_orbit_eV": 4.14, "magnetic_order": "none"}, "run_times": {"this_property": ["HSE06 single point with band energies, 2 runs (18 atoms, 16 k-points): 18 s (bands at 5 k-points) and 19 s (bands at 2 k-points) on 32 vCPUs (Intel Xeon).", "HSE06+SOC single point with band energies (18 atoms, 16 k-points, bands at 2 k-points): 9.1 min on 32 vCPUs (Intel Xeon).", "Together these used 5.2 vCPU-hours."]}}